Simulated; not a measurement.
{"formula": "SrCa3Au2", "space_group": "Pmc2_1", "property": "plasma frequency and Fermi velocity", "method": {"name": "r²SCAN", "program": "The DFT code and BoltzTraP2 26.3.1", "known_error": "In our tests on 28 metals, its plasma frequencies missed the measured ones by 13% in the median and were mostly too high, most of all in the magnets Fe and FeSn, at 1.7 and 2.6 times the measured."}, "notes": ["BoltzTraP2 interpolated the bands from 1792 irreducible k-points. The sums over the Fermi surface are at 300 K, without spin–orbit coupling. The plasma frequency is Drude's, unscreened. All electrons are taken to have one mean free path λ, which isn't calculated. Correlations that make electrons heavier are left out."], "values": {"plasma_frequency_eV": 2.72, "rms_fermi_velocity_1e5_m_per_s": 3.44, "resistivity_times_mean_free_path_1e-16_ohm_m2": 24.6, "lowest_plasma_frequency_eV": 2.5, "highest_plasma_frequency_eV": 3.06, "resistivity_times_mean_free_path_along_best_axis_1e-16_ohm_m2": 21.2, "resistivity_times_mean_free_path_along_worst_axis_1e-16_ohm_m2": 29.9}, "structure": {"cell": {"a": 4.69, "b": 9.558, "c": 8.057}, "sites": [["Sr", "2a", 0, 0.0831, 0], ["Ca", "2a", 0, 0.324, 0.3779], ["Ca", "2b", 0.5, 0.1891, 0.6675], ["Ca", "2b", 0.5, 0.4224, 0.0491], ["Au", "2a", 0, 0.3747, 0.7612], ["Au", "2b", 0.5, 0.1301, 0.289]], "relaxed_in": "r²SCAN", "starting_structure": "a guess, made by putting other elements into another crystal's structure, and relaxing or resizing it with learned potentials"}, "ground_state": {"method": "r²SCAN", "program": "dft", "energy_above_hull_meV_per_atom": 11, "magnetic_order": "none"}, "notes_on_the_results": {"notes": ["The plasma frequency is 3.06 eV along a, 2.57 along b and 2.50 along c, with a root mean square of 2.72. On their own k-mesh, these sums have 0.72 states per eV and atom at the Fermi level.", "The resistivity times λ is 21.2 × 10⁻¹⁶ Ω m² along a, 24.3 along c and 29.9 along b, with a harmonic mean of 24.6."]}, "run_times": {"this_property": ["r²SCAN single point with band energies, 10 runs (12 atoms, 120 k-points): from 14 s (bands at 50 k-points) to 63 s (bands at 896 k-points) on 16 vCPUs (AMD EPYC), summing to 6.5 min.", "BoltzTraP2, band interpolation and Boltzmann transport, 5 runs (12 atoms, 8 bands): from 4 s (50 irreducible k-points) to 17 s (1,792 irreducible k-points) on 4 vCPUs (AMD EPYC), summing to 36 s.", "Together these used 1.8 vCPU-hours."]}}